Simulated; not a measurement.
{"formula": "Zr6RuBr15", "space_group": "Im-3m", "property": "plasma frequency and Fermi velocity", "method": {"name": "r²SCAN+rVV10", "program": "The DFT code and BoltzTraP2 26.3.1", "known_error": "In our tests on 28 metals, its plasma frequencies missed the measured ones by 13% in the median and were mostly too high, most of all in the magnets Fe and FeSn, at 1.7 and 2.6 times the measured."}, "notes": ["BoltzTraP2 interpolated the bands from 47 irreducible k-points. The sums over the Fermi surface are at 300 K, without spin–orbit coupling. The plasma frequency is Drude's, unscreened. All electrons are taken to have one mean free path λ, which isn't calculated. Correlations that make electrons heavier are left out.", "These are the figures of the magnetic order that is given, and can change much with that order.", "The remaining notes are on the crystal's structure and ground state.", "Without a U, r²SCAN+rVV10 can turn an insulating oxide or halide with moments into a metal.", "r²SCAN+rVV10 can give a metal moments that are too large, or that the real one lacks, and can choose the wrong order."], "caution": "The crystal's structure or ground state is in some doubt; see the notes after the results.", "values": {"plasma_frequency_eV": 0.97, "rms_fermi_velocity_1e5_m_per_s": 1.42, "resistivity_times_mean_free_path_1e-16_ohm_m2": 78.7, "spin_polarisation_of_current_percent": -94}, "structure": {"cell": {"a": 10.754}, "sites": [["Zr", "12e", 0.2384, 0, 0], ["Ru", "2a", 0, 0, 0], ["Br", "6b", 0, 0.5, 0.5], ["Br", "24h", 0, 0.2505, 0.2505]], "relaxed_in": "r²SCAN+rVV10", "starting_structure": "a guess, made by putting other elements into another crystal's structure, and relaxing or resizing it with learned potentials"}, "ground_state": {"method": "r²SCAN+rVV10", "program": "dft", "energy_above_hull_meV_per_atom": 0, "magnetic_order": "ferromagnetic", "kind_of_order_is_decided_in_this_method": false}, "notes_on_the_results": {"notes": ["The mean plasma frequency is 0.17 eV for the majority spin and 0.95 eV for the minority spin, which add in squares. In these sums the two spins have 0.02 and 0.48 states per eV and atom, with root-mean-square velocities of 1.33 and 1.43 × 10⁵ m/s. With one relaxation time, the current's spin polarisation is 94%, in favour of the minority spin.", "The remaining notes are on the crystal's structure and ground state.", "The magnetic order is undecided, since the lowest states are too close to rank with confidence.", "The ground state's Fermi level lies about 0.2 eV below a gap of about 1.0 eV, with 1 hole between them for every 22 atoms."]}, "run_times": {"this_property": ["r²SCAN+rVV10 single point with band energies, 5 runs (22 atoms, 6×6×6 k-mesh, spin-polarised): from 27 s (bands at 20 k-points) to 3.0 min (bands at 320 k-points) on 16 vCPUs (Intel Xeon), summing to 7.9 min.", "BoltzTraP2, band interpolation and Boltzmann transport, 3 runs (22 atoms, 6 bands): from 2 s (10 irreducible k-points) to 2 s (47 irreducible k-points) on 4 vCPUs (AMD EPYC), summing to 6 s.", "Together these used 2.1 vCPU-hours."]}}